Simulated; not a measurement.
{"formula": "KYSnSe4", "space_group": "P2_1", "property": "orbital make-up of the electronic states", "method": {"name": "r²SCAN+rVV10, with Löwdin's projections of the states", "program": "our DFT code", "known_error": "In our tests on 61 crystals, our DFT code and VASP agreed within 0.05 eV on a centre and 1 point on a share nine times in ten, but another choice of orbitals often changes a share by 10 to 60% of itself, and typically moves a centre by 0.1 eV, or by 0.3 for an early metal's d and 0.7 for a metal's p."}, "notes": ["Our DFT code projects the states on free atoms' orbitals, made orthogonal by Löwdin's method, and our own script averages over energy, so counts and shares are approximate.", "A shell's centre is the mean energy of the middle 80% of its filled states, over all its element's atoms, and its marks are the means around their 10% and 90% points. Its count includes its share of the bonds, so a formally empty shell has one too.", "Energies are from the valence-band top, and states are counted down to −17 eV. A shell may have gaps between its marks, so its centre is a mean and needn't be a level. Weight in a distant band can pull a mark far out, and the centre too.", "The shares of the highest filled and the lowest empty state are means over any states that are degenerate with them. Those within 0.3 eV can differ, since a flatter band nearby can outweigh that state.", "The rest of the states lies in shells that aren't named, such as most elements' outer s, or in no orbital, as between the atoms. Most metals' empty p shells aren't projected on, so their neighbours' counts and shares take in part of that weight.", "The d shell of Y is wide enough to take in part of the neighbours' states, so its weight in the filled states can be too high.", "These states are calculated without spin–orbit coupling, which would split Se 4p and Sn 5p.", "The remaining notes are on the crystal's structure and ground state.", "The gap in r²SCAN+rVV10 is typically 20 to 30% too narrow, by our tests."], "caution": "The crystal's structure or ground state is in some doubt; see the notes after the results.", "values": {"filled_shells": {"K 3p": {"electrons_per_atom": 6.0, "centre_eV": -13.33, "lower_mark_eV": -13.4, "upper_mark_eV": -13.1}, "Y 4d": {"electrons_per_atom": 1.7, "centre_eV": null, "lower_mark_eV": null, "upper_mark_eV": -0.7}, "Sn 5s": {"electrons_per_atom": 1.2, "centre_eV": -7.89, "lower_mark_eV": -13.0, "upper_mark_eV": -5.8}, "Sn 5p": {"electrons_per_atom": 2.1, "centre_eV": null, "lower_mark_eV": null, "upper_mark_eV": -1.9}, "Se 4p": {"electrons_per_atom": 4.7, "centre_eV": -1.74, "lower_mark_eV": -3.9, "upper_mark_eV": -0.5}}, "shares_within_0.3_eV_of_the_valence_band_top_percent": {"Se 4p": 93, "Y 4d": 4, "Sn 5p": 1, "the rest": 2}, "shares_within_0.3_eV_of_the_conduction_band_bottom_percent": {"Se 4p": 36, "Sn 5s": 28, "Y 4d": 25, "Sn 5p": 2, "the rest": 9}, "shares_of_the_highest_filled_state_percent": {"Se 4p": 92, "Y 4d": 6, "the rest": 2}, "shares_of_the_lowest_empty_state_percent": {"Se 4p": 34, "Y 4d": 32, "Sn 5s": 25, "Sn 5p": 2, "the rest": 7}}, "structure": {"cell": {"a": 6.937, "b": 7.129, "c": 8.817, "beta": 107.68}, "sites": [["K", "2a", 0.2604, 0, 0.4419], ["Y", "2a", 0.2724, -0.0068, 0.947], ["Sn", "2a", 0.2695, 0.4661, 0.1751], ["Se", "2a", 0.038, 0.3737, 0.9059], ["Se", "2a", 0.0532, 0.4437, 0.3526], ["Se", "2a", 0.4592, 0.715, 0.7779], ["Se", "2a", 0.5044, 0.7439, 0.2097]], "relaxed_in": "r²SCAN+rVV10", "starting_structure": "a guess, made by putting other elements into a known structure and scaling its cell"}, "ground_state": {"method": "r²SCAN+rVV10", "program": "our DFT code", "energy_above_hull_meV_per_atom": 61, "magnetic_order": "none"}, "notes_on_the_results": {"notes": ["Part of Y 4d lies far down, among the s bands, which pull its lower mark down to −11.0 eV, and can pull its centre too, which comes out at −2.77 eV, so neither is given as a value.", "Part of Sn 5p lies far down, among the s bands, which pull its lower mark down to −12.1 eV, and can pull its centre too, which comes out at −5.03 eV, so neither is given as a value.", "The highest energy at which K 3p holds most of the states is −13.19 eV, with no empty range between that and the next filled states.", "The remaining notes are on the crystal's structure and ground state.", "The crystal's relaxation moved far from the starting structure."]}, "run_times": {"this_property": ["Our DFT code, r²SCAN+rVV10 single point with density of states (14 atoms, 48 k-points, 504-point k-mesh for the density of states): 3.6 min on 16 vCPUs (Intel Xeon)."]}}